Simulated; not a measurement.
{"series": "Ordered monolayers: R = 11-hydroxyundecyl; bare Ir(111); 4.49 molecules per nm²", "what_changes": "the head", "about": "These values are gathered from the members' own records, and the series may have further members that aren't given here. A pair of members is compared in the methods that have both. The methods disagree on it if two put it in opposite orders, each by more than any stated margin, and it's otherwise too close to tell if one is within that margin. Signs are counted likewise. A percentage is null where the mean size is within the margin. Agreement between methods doesn't show that they're right.", "quantities": [{"quantity": "the energy of the equation, per molecule, in eV"}, {"quantity": "the change of work function, in eV", "methods_and_checks": ["Plane-wave PAW DFT in VASP 6.6.1, at 0 K with no vibrations. rev-vdW-DF2 relaxed the structures, and r²SCAN+rVV10, optB88-vdW and BEEF-vdW are single points on those. These calculations missed our marks against measured monolayers, as their changes of work function are off by 69 to 87%, mostly too negative, and their energies are unchecked. A second, harder search of 55 random layers found a packing over 0.1 eV lower for 3 of them, by up to 0.3 eV (16%). It moved their changes of work function, which depend strongly on the packing, by about 0.14 eV (12%) on average, and by up to 1.6 eV."], "members": [{"member": "R–COOH → RCOO* + ½ H₂", "rev-vdW-DF2": -2.32, "r²SCAN+rVV10": -2.33, "optB88-vdW": -2.26, "BEEF-vdW": -2.14}, {"member": "R–PO(OH)₂ → RPO₃H* + ½ H₂", "rev-vdW-DF2": -3.05, "r²SCAN+rVV10": -3.04, "optB88-vdW": -2.99, "BEEF-vdW": -2.84}, {"member": "R–SH → RS* + ½ H₂", "rev-vdW-DF2": -2.37, "r²SCAN+rVV10": -2.36, "optB88-vdW": -2.31, "BEEF-vdW": -2.18}], "agreement": {"margin": 0.3, "all methods": {"on_each_member's_sign": {"agree": 3, "disagree": 0}, "on_each_pair's_order": {"agree": 2, "disagree": 0, "too_close_to_tell": 1}}, "r²SCAN+rVV10 against rev-vdW-DF2": {"on_each_member's_sign": {"agree": 3, "disagree": 0}, "on_each_pair's_order": {"agree": 2, "disagree": 0, "too_close_to_tell": 1}, "mean_difference": 0.00333, "mean_absolute_difference_as_percent_of_the_mean_size": 0.4, "mean_absolute_difference_in_changes_between_members_as_percent_of_their_mean_size": 2.7}, "optB88-vdW against rev-vdW-DF2": {"on_each_member's_sign": {"agree": 3, "disagree": 0}, "on_each_pair's_order": {"agree": 2, "disagree": 0, "too_close_to_tell": 1}, "mean_difference": 0.06, "mean_absolute_difference_as_percent_of_the_mean_size": 2.3, "mean_absolute_difference_in_changes_between_members_as_percent_of_their_mean_size": 0.0}, "BEEF-vdW against rev-vdW-DF2": {"on_each_member's_sign": {"agree": 3, "disagree": 0}, "on_each_pair's_order": {"agree": 2, "disagree": 0, "too_close_to_tell": 1}, "mean_difference": 0.193, "mean_absolute_difference_as_percent_of_the_mean_size": 7.5, "mean_absolute_difference_in_changes_between_members_as_percent_of_their_mean_size": 4.1}}}]}